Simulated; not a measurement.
{"series": "Adsorption of the hydrogen halides on bare amorphous HfO₂", "what_changes": "the halogen", "about": "These values are gathered from the members' own records, and the series may have further members that aren't given here. A pair of members is compared in the methods that have both. The methods disagree on it if two put it in opposite orders, each by more than any stated margin, and it's otherwise too close to tell if one is within that margin. Signs are counted likewise. A percentage is null where the mean size is within the margin. Agreement between methods doesn't show that they're right.", "quantities": [{"quantity": "adsorption energy, in eV", "methods_and_checks": ["Plane-wave PAW DFT, with one adsorbate in a periodic slab's cell. A learned potential proposed the poses, r²SCAN+rVV10 relaxed the best, and the other functionals took its lowest structure, which they relaxed again on metals and left as it was elsewhere, so another form may be lower in them. Each value is for the lowest structure found in which the adsorbate stays whole, counted from the clean slab and the free adsorbate, and is negative for binding. A member that reacted in every start, or in effect in its lowest structure, is missing. Reactions weren't searched for and no barrier was calculated, so a member with no remark on a lower product may be only metastable too. Members can also differ in their cell, as each one's coverage shows, and unlike surfaces in their slab's thickness and in how fully they're ended."], "members": [{"member": "HF", "note": "0.8 per nm²; F bonded to the surface's Hf at 2.45 Å, hydrogen-bonded, reaching below the outermost atoms; the search also met a lower product of a reaction, at -2.87 eV in r²SCAN+rVV10; its class is unchecked against measurements", "r²SCAN+rVV10": -0.85, "rev-vdW-DF2": -0.71, "RPBE-D3": -0.61, "HSE06-D3": -0.7, "ωB97M-V": -0.79}, {"member": "HCl", "note": "0.8 per nm²; Cl partly bonded to the surface's Hf at 3.36 Å, hydrogen-bonded; the search also met a lower product of a reaction, at -2.73 eV in r²SCAN+rVV10; its class is unchecked against measurements; its own record has a doubt. ", "r²SCAN+rVV10": -0.43, "rev-vdW-DF2": -0.34, "RPBE-D3": -0.33, "HSE06-D3": -0.46, "ωB97M-V": -0.36}, {"member": "HBr", "note": "0.8 per nm²; Br bonded to the surface's Hf at 2.93 Å; the search also met a lower product of a reaction, at -2.77 eV in r²SCAN+rVV10; its class is unchecked against measurements", "r²SCAN+rVV10": -0.61, "rev-vdW-DF2": -0.51, "RPBE-D3": -0.45, "HSE06-D3": -0.65, "ωB97M-V": -0.62}], "agreement": {"margin": 0.05, "all methods": {"on_each_member's_sign": {"agree": 3, "disagree": 0}, "on_each_pair's_order": {"agree": 2, "disagree": 0, "too_close_to_tell": 1}}, "rev-vdW-DF2 against r²SCAN+rVV10": {"on_each_member's_sign": {"agree": 3, "disagree": 0}, "on_each_pair's_order": {"agree": 3, "disagree": 0}, "mean_difference": 0.11, "mean_absolute_difference_as_percent_of_the_mean_size": 17.5, "mean_absolute_difference_in_changes_between_members_as_percent_of_their_mean_size": 11.9}, "RPBE-D3 against r²SCAN+rVV10": {"on_each_member's_sign": {"agree": 3, "disagree": 0}, "on_each_pair's_order": {"agree": 3, "disagree": 0}, "mean_difference": 0.167, "mean_absolute_difference_as_percent_of_the_mean_size": 26.5, "mean_absolute_difference_in_changes_between_members_as_percent_of_their_mean_size": 33.3}, "HSE06-D3 against r²SCAN+rVV10": {"on_each_member's_sign": {"agree": 3, "disagree": 0}, "on_each_pair's_order": {"agree": 2, "disagree": 0, "too_close_to_tell": 1}, "mean_difference": 0.0267, "mean_absolute_difference_as_percent_of_the_mean_size": 11.6, "mean_absolute_difference_in_changes_between_members_as_percent_of_their_mean_size": 45.2}, "ωB97M-V against r²SCAN+rVV10": {"on_each_member's_sign": {"agree": 3, "disagree": 0}, "on_each_pair's_order": {"agree": 3, "disagree": 0}, "mean_difference": 0.04, "mean_absolute_difference_as_percent_of_the_mean_size": 7.4, "mean_absolute_difference_in_changes_between_members_as_percent_of_their_mean_size": 19.0}}}]}